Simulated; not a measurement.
{"formula": "Ti2Fe3Ga", "space_group": "P6_3/mmc", "property": "magnetic ground state among collinear orders", "method": {"name": "r²SCAN", "program": "dft", "known_error": "On metals of V to Ni other than oxides and halides in our tests, it told rightly whether a magnet has a net moment or is an antiferromagnet in 82 of 96, made strong magnets' net moments 14% too large on average, and gave moments to 13 of 22 that have no magnetic order. Its competing phases and elements may have used any of our builds. Put on one zero, their energies agreed within 0.13 meV per atom in nine of ten, but about one magnetic run in fifty ended in another state."}, "notes": ["The moments are spins alone, and a site's is that within a sphere whose radius is about 0.4 of its atom's shortest bond.", "The polarisation is averaged over about 0.1 eV.", "Moments that are too large can reverse the polarisation's sign, as they do in iron.", "In our tests r²SCAN made most magnetic metals' net moments too large, a few by over half. A weak moment can be several times too large, and even a large one may not be real."], "caution": "Some of these results are doubtful; see the notes after them.", "structure": {"cell": {"a": 4.828, "c": 8.013}, "sites": [["Ti", "4f", "1/3", "2/3", 0.0652], ["Fe", "6h", 0.8282, 0.6564, 0.25], ["Ga", "2a", 0, 0, 0]], "relaxed_in": "r²SCAN", "starting_structure": "a guess, made by putting other elements into another crystal's structure, and relaxing or resizing it with learned potentials"}, "values": {"magnetic_order": "ferrimagnetic", "kind_of_order_is_decided_in_this_method": true, "net_moment_μB_per_formula_unit": 3.7, "magnetisation_T": 0.53, "site_moments_μB": {"Ti": -1.02, "Fe": 2.23, "Ga": -0.05}, "spin_polarisation_at_fermi_level_percent": 7, "list_of_orders": [{"order": "the ground state's order (spins opposed in none of the Fe–Fe pairs at 2.34 Å, none at 2.49 Å, all of the Fe–Ti pairs at 2.83 Å and all at 2.86 Å)", "energy_meV_per_magnetic_atom": 0}, {"order": "spins opposed in none of the Fe–Fe pairs at 2.34 Å, none at 2.49 Å, all of the Fe–Ti pairs at 2.83 Å and none at 2.86 Å (0.5 μB on Ti)", "energy_meV_per_magnetic_atom": 66}, {"order": "spins opposed in none of the Fe–Fe pairs at 2.34 Å and 2/3 at 2.49 Å (0.1 μB on Ti)", "energy_meV_per_magnetic_atom": 173}]}, "ground_state": {"method": "r²SCAN", "program": "dft", "energy_above_hull_meV_per_atom": 0}, "notes_on_the_results": {"notes": ["By their coarse meshes of k-points, the list's energies can be several meV off.", "This is the lowest state found from 71 collinear starts. The list's distances and energies, per Fe, are from rougher runs with fewer k-points, on the structure relaxed from parallel spins. Some spins of a parallel start turned over by themselves, so there is no relaxed parallel state to compare with. The list leaves out further states, from +179 up."]}}